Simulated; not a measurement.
{"formula": "Y3Ir2Ge4", "space_group": "C2/m", "property": "Bader charges", "method": {"name": "r²SCAN, with Bader's analysis of the density", "program": "our DFT code", "known_error": "In our tests on over 100 crystals, our DFT code's and VASP's mean charges of an element differed by 0.01 e in the median, and by about 0.3 e at most, in perchlorates, where our DFT code's match a calculation with all the electrons."}, "notes": ["Sites are numbered by element in the order of the structure's list, and are given only where an element's atoms differ by 0.05 e or more.", "A Bader charge is not an oxidation state: in a salt it's usually smaller, and in an alloy it also counts how the atoms share the space.", "Our own script averages the atoms' charges, and gives any maximum of the density on a bond between two like atoms of a non-metal or metalloid to those atoms.", "Electrons between the atoms, as in an electride, count as an atom's unless the density has a maximum there.", "The values leave out spin–orbit coupling."], "structure": {"cell": {"a": 10.796, "b": 4.275, "c": 8.161, "beta": 109.05}, "sites": [["Y", "2a", 0, 0, 0], ["Y", "4i", 0.3763, 0, 0.3019], ["Ir", "4i", 0.3119, 0, 0.6332], ["Ge", "4i", 0.089, 0, 0.3983], ["Ge", "4i", 0.2906, 0, 0.9252]], "relaxed_in": "r²SCAN", "starting_structure": "a guess, made by putting other elements into a known structure and scaling its cell"}, "values": {"mean_charges_e": {"Y": 1.67, "Ir": -1.26, "Ge": -0.62}, "charges_of_unlike_sites_e": {"Y1": 1.63, "Y2": 1.69, "Ge1": -0.33, "Ge2": -0.91}, "mean_basin_volumes_Å3": {"Y": 15.6, "Ir": 23.0, "Ge": 21.3}}, "ground_state": {"method": "r²SCAN", "program": "our DFT code", "energy_above_hull_meV_per_atom": 45, "magnetic_order": "none"}, "run_times": {"this_property": ["Our DFT code, r²SCAN single point with Bader charges (9 atoms, 480 k-points): 14 s on 16 vCPUs (AMD EPYC)."]}}